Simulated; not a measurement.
{"formula": "Ba4Mg3H14", "space_group": "P-62m", "property": "effective masses", "method": {"name": "r²SCAN without spin–orbit coupling or phonons, as the bare bands' conductivity masses, averaged over each edge's carriers at 300 K", "program": "The DFT code and BoltzTraP2 26.3.1", "known_error": "In our tests against HSE06 with spin–orbit coupling, r²SCAN's mean masses were 8% off for the electrons of 12 semiconductors and 13% off for the holes of nine, which were mostly too light."}, "notes": ["A carrier's mass is the harmonic mean over directions.", "The distance to the next band is the least at one k-point, among the states within 0.1 eV of the edge.", "The remaining notes are on the crystal's structure and ground state.", "The gap in r²SCAN is typically 20 to 30% too narrow, by our tests."], "values": {"electron_mass_mₑ": 0.91, "electron_masses_by_direction_mₑ": {"in the ab plane": 1.1, "along c": 0.7}, "electron_density_of_states_mass_mₑ": 2.0, "effective_density_of_conduction_states_at_300_K_per_cm3": 6.9e+19, "conduction_bottom_at": "M", "distance_to_the_next_conduction_band_eV": 0.31, "hole_mass_mₑ": 1.2, "hole_masses_by_direction_mₑ": {"in the ab plane": 1.5, "along c": 0.85}, "hole_density_of_states_mass_mₑ": 1.2, "effective_density_of_valence_states_at_300_K_per_cm3": 3.4e+19, "valence_top_at": "Γ", "distance_to_the_next_valence_band_eV": 0.78}, "structure": {"cell": {"a": 6.987, "c": 7.47}, "sites": [["Ba", "2c", "1/3", "2/3", 0], ["Ba", "2e", 0, 0, 0.2448], ["Mg", "3g", 0.4846, 0, 0.5], ["H", "2d", "1/3", "2/3", 0.5], ["H", "3f", 0.7328, 0, 0], ["H", "3g", 0.7536, 0, 0.5], ["H", "6i", 0.4003, 0, 0.2531]], "relaxed_in": "r²SCAN", "starting_structure": "a guess, made by putting other elements into another crystal's structure, and relaxing or resizing it with learned potentials"}, "ground_state": {"method": "r²SCAN", "program": "dft", "energy_above_hull_meV_per_atom": 61, "magnetic_order": "none"}, "run_times": {"this_property": ["r²SCAN single point with band energies (21 atoms, 48 k-points, bands at 28 k-points): 22 s on 4 vCPUs (Intel Xeon).", "r²SCAN single point with band energies, 4 runs (21 atoms, 48 k-points): from 14 s (bands at 151 k-points) to 24 s (bands at 320 k-points) on 16 vCPUs (Intel Xeon), summing to 71 s.", "BoltzTraP2, band interpolation and Boltzmann transport (21 atoms, 4 bands, 273 irreducible k-points): 3 s on 4 vCPUs (AMD EPYC).", "Together these used 21 vCPU-minutes."]}}